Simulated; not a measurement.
{"title": "Diffusion of Au through NbO-type WN, as an interstitial", "series": ["Au in conducting nitrides, between the sites", "Guests in NbO-type WN, between the sites"], "method": "Plane-wave PAW DFT in our DFT code, in a neutral periodic cell of the ideal crystal, of fixed size, at 0 K, with no zero-point energy or spin–orbit coupling. The learned potentials PET-MAD-S 1.6 and PET-OMat-S 1.0 proposed starting structures, and give none of the values. r²SCAN relaxed them with quicker settings: a 2×2×2 k-mesh, a smearing of 0.2 eV, coarser grids, larger cores for a host's late metals, and plane waves that fade out around 390 eV. r²SCAN's energies are single points at those structures, on a 6×6×6 mesh (interpolated from a coarser one) with that cutoff at 510 eV and a search for lower electronic and magnetic states, and are extrapolated from a smearing of 0.1 eV to none. PBEsol, RPBE and optB86b-vdW gave single points on the coarse mesh, with spin only where r²SCAN has moments and with those structures stretched to each one's own lattice, and take r²SCAN's correction for the mesh.", "search": "As the barrier was high, each potential led a search of its own. In the one that is kept, the potential found 39 forms and tried 118 paths between them. Over both, r²SCAN made 43 relaxations, screened the saddles that could matter by single points, and made 7 climbing-image elastic bands, from bent starts. No saddle's vibrations were calculated. The search lets the guest push out a host atom that stays near, but adds no other defect to the ideal crystal. This is diffusion through the perfect lattice, while in a real film grain boundaries are often much faster.", "definitions": "The migration barrier is the highest saddle of the lowest path found on which the guest can travel without end, over the defect's lowest form. The highest saddle over the guest's own element is the solution energy plus the barrier. The guest comes from face-centred cubic Au. A relaxation volume is by how much the defect would swell a free crystal, and directions are on the conventional cell's three axes.", "known_errors": "Interstitials' barriers in compounds haven't been checked against measurements. In tests, a final mesh 1.6 times as dense moved 9 barriers by 0.01 eV on average (0.4% of their size, and 0.03 eV at most), and 21 vacancies' formation energies by 0.03 eV on average (1.4% of their size, and 0.13 eV at most). Cells of twice the size moved 14 barriers by 0.09 eV on average (3.0% of their size, and 0.39 eV at most), and 12 vacancies' formation energies by 0.07 eV on average (2.3% of their size, and 0.29 eV at most). VASP in our DFT code's place moved 7 barriers by 0.01 eV on average (0.3% of their size, and 0.02 eV at most), and 4 vacancies' formation energies by 0.01 eV on average (0.3% of their size, and 0.02 eV at most). The search can miss a lower path or form. Of 53 routes that a test searched again, twice as hard and with other potentials, 4 ended with a saddle or a resting form over 0.1 eV lower, and 2 with one that much higher, by up to 23% of the barrier. ", "host": {"name": "NbO-type WN", "structure": "NbO type, which is rock salt with ordered vacancies on a quarter of both sites", "space_group": "Pm-3m (221)", "r²SCAN lattice constants, Å": [4.101, 4.101, 4.101], "r²SCAN bulk modulus, GPa": 371, "supercell": "96 sites, at least 11.6 Å from their images", "formation energy, eV per atom": {"r²SCAN": -0.48, "PBEsol": -0.55, "RPBE": -0.24, "optB86b-vdW": -0.54}, "r²SCAN mean Bader charges, e": {"W": 1.51, "N": -1.51}, "r²SCAN chemical potentials, in eV from the pure elements'": {"W-rich": {"W": 0.0, "N": -0.96}, "N-rich": {"W": -0.96, "N": 0.0}}}, "values": {"migration barrier, eV": {"r²SCAN": 3.79, "PBEsol": 3.53, "RPBE": 3.39, "optB86b-vdW": 3.54}, "solution energy, eV": {"r²SCAN": 5.36, "PBEsol": 5.19, "RPBE": 5.36, "optB86b-vdW": 5.14}, "highest saddle over the guest's own element, eV": {"r²SCAN": 9.15, "PBEsol": 8.72, "RPBE": 8.75, "optB86b-vdW": 8.68}, "directions": "That barrier is for travel in all three dimensions.", "agreement": "r²SCAN, PBEsol, RPBE and optB86b-vdW put the migration barrier from 3.39 to 3.79 eV, a spread of 11% of r²SCAN's value."}, "rates": {"about": "Each is log₁₀ of a rate in s⁻¹, as ν exp(−E/kT) with that functional's energy. ν is 16 THz, the frequency in a sine-shaped well of the limiting hop's r²SCAN height, length and mass. That leaves out the entropy and the number of equivalent hops, which can add two or more decades, and an error of 0.1 eV is 0.75 decades at 400 °C.", "one interstitial's passages over the highest saddle": {"100 °C": {"r²SCAN": -38.0, "PBEsol": -34.4, "RPBE": -32.6, "optB86b-vdW": -34.6}, "400 °C": {"r²SCAN": -15.2, "PBEsol": -13.2, "RPBE": -12.2, "optB86b-vdW": -13.3}, "800 °C": {"r²SCAN": -4.6, "PBEsol": -3.4, "RPBE": -2.7, "optB86b-vdW": -3.4}}}, "the lowest form, in r²SCAN": {"form": "The guest lies off the sites, 0.92 Å from the nearest. Empty or shared sites: W (0.9 Å from the guest), N (1.3 Å from the guest). An atom of W (2.5 Å from the guest) lies off the sites, 2.09 Å from an atom of N. An atom of N (2.6 Å from the guest) lies off the sites, 2.05 Å from an atom of W.", "guest's nearest atoms' distances, Å": {"N": [2.05, 2.57], "W": [2.53, 2.55]}, "guest's Bader charge, e": -0.29, "guest's Bader volume, Å³": 17.3, "guest's moment, μB": 0.0, "relaxation volume, Å³": 15.1, "atoms around the guest (x y z from it, Å)": "N 0.94 1.82 0.18; W -1.37 -0.35 -2.10; W -1.31 -2.18 0.21; N 0.83 -0.41 2.40; W 0.85 1.71 -1.89; N 0.80 -2.57 0.19; W -1.35 -0.36 2.31; N -1.24 1.67 -1.94; N 2.89 -0.41 0.19; W 0.83 1.79 2.19; N -1.23 1.67 2.27; W 0.82 -2.46 -1.83; W -3.32 -0.33 0.19; N -1.25 -2.46 -1.90; W 2.85 -0.41 -1.77; W 0.83 -2.58 2.20"}, "the highest saddle, in r²SCAN": {"on a hop in which": "an atom of N moves 1.29 Å", "that atom's nearest atoms' distances, Å": {"W": [1.92, 1.92, 2.32], "N": [2.26, 2.27], "Au": [2.28]}, "guest's nearest atoms' distances, Å": {"N": [2.24, 2.25, 2.28, 2.41, 2.43, 2.79], "W": [2.6, 2.6, 2.64, 2.64, 2.87]}, "guest's Bader charge, e": -0.03, "guest's Bader volume, Å³": 14.4, "guest's moment, μB": 0.0, "relaxation volume, Å³": 17.2, "atoms around the guest (x y z from it, Å)": "N -2.10 0.78 0.12; N 0.10 0.79 -2.10; N 0.69 -2.04 0.72; N 2.27 0.80 0.12; N 0.09 0.80 2.29; W -2.19 -1.40 0.13; W 0.11 -1.43 -2.17; W 0.04 -1.23 2.34; W 2.32 -1.26 0.06; N 0.09 2.79 0.11; W -1.95 0.72 -1.98; W 2.14 0.73 -2.01; W -2.06 0.73 2.21; W 2.24 0.77 2.22; W -1.97 2.83 0.11; W 0.09 2.87 -1.95"}, "path": {"about": "Energies here are r²SCAN's with the quicker settings, over form A, which is the lowest with the final ones. These hops can be repeated without end, and each round advances the guest by 2.37 Å along [1 -1 -1] on average.", "forms": {"A": {"energy, eV": 0.0, "form": "The guest lies off the sites, 0.92 Å from the nearest. Empty or shared sites: W (0.9 Å from the guest), N (1.3 Å from the guest). An atom of W (2.5 Å from the guest) lies off the sites, 2.09 Å from an atom of N. An atom of N (2.6 Å from the guest) lies off the sites, 2.05 Å from an atom of W."}, "B": {"energy, eV": 0.4, "form": "The guest lies off the sites, 1.06 Å from the nearest. Empty or shared site: N (1.1 Å from the guest). An atom of N (3.1 Å from the guest) lies off the sites, 2.19 Å from an atom of W."}, "C": {"energy, eV": 3.33, "form": "The guest lies off the sites, 1.27 Å from the nearest. Empty or shared site: N (1.3 Å from the guest). An atom of N (2.5 Å from the guest) lies off the sites, 1.9 Å from an atom of W."}, "D": {"energy, eV": 2.14, "form": "The guest lies off the sites, 1.59 Å from the nearest."}}, "hops": [{"from": "B", "to": "C", "in which": "an atom of N moves 1.94 Å", "top, eV": 3.62}, {"from": "C", "to": "D", "in which": "an atom of N moves 1.29 Å", "top, eV": 3.58}, {"from": "D", "to": "D", "in which": "the guest moves 0.65 Å", "top, eV": 2.26}, {"from": "D", "to": "C", "in which": "an atom of N moves 1.29 Å", "top, eV": 3.58}, {"from": "C", "to": "B", "in which": "an atom of N moves 1.94 Å", "top, eV": 3.62}, {"from": "B", "to": "B", "in which": "the guest moves 2.11 Å", "top, eV": 3.24}]}, "run_times": ["r²SCAN relaxation of the perfect supercell, in our DFT code (96 atoms): 46 s on 16 vCPUs (AMD EPYC).", "r²SCAN single points at the full cutoff, on the fine mesh with a search for lower electronic states, and on the coarse mesh, in our DFT code, 4 runs (96 to 97 atoms): 579 to 2,849 s each on 16 vCPUs (AMD EPYC, Intel Xeon).", "single points in PBEsol, RPBE, optB86b-vdW, in our DFT code, 2 runs (96 to 97 atoms): 85 to 344 s each on 8 vCPUs (AMD EPYC).", "relaxations of a reference crystal or molecule in each functional, in our DFT code, 8 runs (1 to 6 atoms): 8 to 22 s each on 8 vCPUs (AMD EPYC, Intel Xeon).", "a search for forms and paths with the learned potential PET-OMat-S 1.0, which only proposes structures, 2 runs (97 atoms): 1,161 to 1,188 s each on 8 vCPUs (Intel Xeon).", "a stretch of the search for the lowest path, which is many r²SCAN relaxations and elastic bands, in our DFT code, 3 runs (97 atoms): 972 to 2,762 s each on 16 vCPUs (AMD EPYC, Intel Xeon).", "a search for forms and paths with the learned potential PET-MAD-S 1.6, which only proposes structures (97 atoms): 3,121 s on 8 vCPUs (AMD EPYC)."]}